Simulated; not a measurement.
{"material": "Fm-3m CaF₂(110) on F-43m ZnTe(110)", "family": "junctions of semiconductors and insulators", "design": {"substrate": "ZnTe", "film": "CaF2", "fit": 1}, "method": "One abrupt interface between two stoichiometric slabs in vacuum, at 0 K, with the film strained to the substrate. Indices are on the axes of each space group's standard setting. Each crystal was relaxed beforehand in r²SCAN+rVV10 in VASP. The learned potential PET-MAD ranked its faces and endings, and with D3 chose the arrangement, and but for magnetic metals and some other magnets set the film's thinning and inner displacements and each slab's far face, which DFT holds as they are. r²SCAN+rVV10 in our DFT code (PAW, 480 eV, dipole correction) relaxed up to 6 Å on each side of the interface, and the same atoms of each slab alone, for up to three pairs of endings. The values are those of the pair with the highest work of separation less the cost of its two cuts, which is the potential's less what the bare slabs gain in DFT. Band edges are those of the unstrained bulk crystals in HSE06, plus any spin–orbit shift from r²SCAN in VASP, lined up by the atoms' potentials in each slab's middle, and followed to the interface along any field there.", "check_against_measurements": {"summary": "The valence offsets were compared with published measurements on 103 pairs, whatever face was measured, and the conduction offsets on 40, many of them derived from measured gaps. They were 0.91 and 0.93 eV off (root mean square). Half of the valence offsets were within 0.38 eV, but 19 missed by over 1 eV, and the worst by 3.9 eV. Sorted afterwards, those with a face that is said to be made neutral by a partly filled plane, or with a warning of a field, did no better than predicting no change, and those with a gap of over 6 eV were about 1.2 eV off. The work and the dipole are unchecked. About a fifth of the library was added after this comparison: most of its magnets, ordered alloys and semimetals, every crystal of over 24 atoms, and those with Pr, Nd or a noble gas.", "properties": {"valence offset": {"bar": "missed, with a mean error in a change of 0.92 eV, against a bar of 0.35 and 1.76 for predicting no change", "least_change_taken_as_resolved": "0.95 eV"}, "conduction offset": {"bar": "missed, with a mean error in a change of 0.70 eV, against a bar of 0.35 and 1.42 for predicting no change", "least_change_taken_as_resolved": "0.95 eV"}}}, "known_limit": "Our DFT code often warns that a k-mesh, which is shifted off Γ, lacks the crystal's symmetry. For 107 bulk crystals with that warning, the HSE06 gaps were within 0.1 eV of VASP's. Its effect on the slabs is untested.", "warnings": ["Nothing tests how far the two crystals would react in time, or whether this interface could be grown. Other faces, endings or oxygen contents can give very different values."], "caution": "Some of these results are doubtful; see the notes after them.", "substrate": {"formula": "ZnTe", "space_group": "F-43m", "lattice_lengths_A": [6.085, 6.085, 6.085], "face": "(110)", "cells_in_the_ending": 1, "outer_planes_before_relaxing": "ZnTe, ZnTe at 2.2 Å", "on_the_relaxed_bare_face": "each element's outermost atom lies at a depth of 0.0 Å for Te and 0.7 Å for Zn", "hse06_gap_eV": 2.03, "r2scan_rvv10_gap_without_spin_orbit_coupling_eV": 1.83, "spin_orbit_coupling_included": true, "bare_ionisation_energy_eV": 5.37, "bare_electron_affinity_eV": 3.34}, "film": {"formula": "CaF2", "space_group": "Fm-3m", "lattice_lengths_A": [5.427, 5.427, 5.427], "face": "(110)", "cells_in_the_ending": 1, "outer_planes_before_relaxing": "CaF₂, CaF₂ at 1.9 Å", "on_the_relaxed_bare_face": "each element's outermost atom lies at a depth of 0.0 Å for F and 0.2 Å for Ca", "note": "The lattice lengths are the unstrained crystal's, and the bare levels the strained film's.", "hse06_gap_eV": 9.49, "r2scan_rvv10_gap_without_spin_orbit_coupling_eV": 7.94, "spin_orbit_coupling_included": false, "bare_ionisation_energy_eV": 8.74, "bare_electron_affinity_eV": -0.75}, "fit": "4 cells of CaF₂(110) on 3 of ZnTe(110), with [1-10] along [1-1-2], in 78.6 Å² and 174 atoms; the film is strained by −2.9% and −2.9% in the plane and +2.7% along its normal", "values": {"valence_offset_eV": -4.38, "conduction_offset_eV": 3.08, "work_of_separation_J_per_m2": 0.28, "shortest_distance_across_A": 1.98, "interface_dipole_eV": -1.01, "alignment": "straddling (type I), with the lower conduction edge in ZnTe and the higher valence edge in ZnTe"}, "standard_errors": {}, "definitions": {"valence_offset_eV": "The film's valence edge less the substrate's.", "conduction_offset_eV": "The film's conduction edge less the substrate's.", "work_of_separation_J_per_m2": "The energy to part the interface into two relaxed slabs, with the film still strained.", "shortest_distance_across_A": "The shortest distance between an atom of the substrate and one of the film.", "interface_dipole_eV": "How far joining raises the film's levels against the substrate's, from where a common vacuum level puts them."}, "search": ["the learned potential PET-MAD, with D3's dispersion, relaxed 32 placings, and has a work of separation of 0.36 J/m² for this one", "ZnTe ends, before relaxing and in one cell of its face, in ZnTe, ZnTe at 2.2 Å", "CaF₂ ends, before relaxing and in one cell of its face, in CaF₂, CaF₂ at 1.9 Å"], "other_endings": [], "bonding": "shortest distance across 1.98 Å (F–Zn, the film's atom first); contacts within 1.17 times their covalent radii and 0.7 Å of both atoms' shortest: F–Zn 1.3 per nm² at 1.98 Å, Ca–Te 2.5 per nm² at 3.36–3.37 Å", "structure": {"cell_A": [[4.303, 6.085, 0.0], [-8.606, 6.085, 0.0], [0.0, 0.0, 51.2]], "symbols": "Zn Te Zn Te Zn Te Zn Te Zn Te Zn Te Zn Te Zn Te Zn Te Zn Te Zn Te Zn Te Zn Te Zn Te Zn Te Zn Te Zn Te Zn Te Zn Te Zn Te Zn Te Zn Te Zn Te Zn Te Zn Te Zn Te Zn Te Ca F F Ca F F Ca F F Ca F F Ca F F Ca F F Ca F F Ca F F Ca F F Ca F F Ca F F Ca F F Ca F F Ca F F Ca F F Ca F F Ca F F Ca F F Ca F F Ca F F Ca F F Ca F F Ca F F Ca F F Ca F F Ca F F Ca F F Ca F F Ca F F Ca F F Ca F F Ca F F Ca F F Ca F F Ca F F Ca F F Ca F F Ca F F Ca F F Ca F F", "substrate_atoms": 54, "positions_from_the_learned_potential_A": [[-4.31, 5.62, 7.26], [-2.15, 10.49, 6.53], [-2.15, 9.14, 8.79], [-4.31, 7.61, 8.9], [-4.3, 12.16, 11.04], [-2.15, 10.63, 11.0], [-2.15, 9.13, 13.17], [-4.3, 7.61, 13.17], [-4.3, 6.09, 15.32], [-2.15, 10.65, 15.32], [-2.15, 9.13, 17.47], [-4.3, 7.61, 17.47], [-4.31, 6.11, 19.65], [-6.45, 4.56, 19.6], [-2.18, 9.12, 21.75], [-4.3, 7.57, 21.83], [-4.28, 5.96, 23.94], [-2.16, 10.53, 23.94], [-4.31, 11.7, 7.26], [2.15, 4.4, 6.53], [2.15, 3.06, 8.79], [-0.0, 1.53, 8.9], [0.0, 6.07, 11.04], [2.15, 4.55, 11.0], [-6.45, 9.13, 13.17], [-0.0, 1.52, 13.17], [0.0, 0.0, 15.32], [2.15, 4.56, 15.32], [2.15, 3.04, 17.47], [-0.0, 1.52, 17.47], [-4.3, 12.16, 19.61], [2.17, 4.54, 19.64], [-6.42, 9.14, 21.87], [-0.0, 1.57, 21.72], [-4.32, 11.76, 23.37], [2.17, 4.45, 24.11], [-0.01, 5.62, 7.26], [-2.15, 4.4, 6.53], [-2.15, 3.06, 8.79], [-0.0, 7.61, 8.9], [-4.3, 6.07, 11.04], [-2.15, 4.55, 11.0], [-2.15, 3.04, 13.17], [0.0, 7.61, 13.17], [-0.0, 6.09, 15.32], [-2.15, 4.56, 15.32], [-2.15, 3.04, 17.47], [-0.0, 7.61, 17.47], [0.01, 6.06, 19.59], [-2.16, 4.57, 19.6], [-2.17, 3.08, 21.78], [-0.0, 7.61, 21.71], [0.01, 5.62, 23.35], [-2.15, 4.42, 24.0], [-0.82, 8.95, 44.49], [-0.84, 6.68, 44.67], [-2.94, 8.17, 44.67], [-4.05, 8.95, 42.75], [-1.88, 9.7, 42.65], [0.24, 8.2, 42.65], [-0.82, 8.95, 40.69], [-0.8, 6.65, 40.71], [-2.99, 8.2, 40.71], [-4.05, 8.95, 38.74], [-1.88, 9.69, 38.73], [0.24, 8.2, 38.74], [-0.82, 8.95, 36.77], [-0.8, 6.65, 36.76], [-2.99, 8.2, 36.76], [-4.05, 8.95, 34.8], [-1.88, 9.69, 34.79], [0.24, 8.2, 34.8], [-0.82, 8.95, 32.83], [-0.8, 6.65, 32.82], [-2.99, 8.2, 32.83], [-4.07, 8.96, 30.83], [-1.9, 9.7, 30.74], [0.22, 8.21, 30.88], [-0.87, 8.97, 28.8], [-0.79, 6.71, 28.97], [-3.13, 8.06, 28.72], [-4.12, 9.03, 26.88], [-2.01, 9.78, 27.07], [0.18, 8.21, 26.86], [3.49, 5.9, 44.49], [-5.14, 9.72, 44.67], [1.36, 5.13, 44.67], [0.26, 5.9, 42.75], [2.42, 6.65, 42.65], [-4.06, 11.24, 42.65], [3.48, 5.9, 40.69], [-5.1, 9.69, 40.71], [1.31, 5.16, 40.71], [0.25, 5.9, 38.74], [2.42, 6.65, 38.73], [-4.07, 11.24, 38.74], [3.48, 5.9, 36.77], [-5.11, 9.69, 36.76], [1.31, 5.16, 36.76], [0.25, 5.9, 34.8], [2.42, 6.65, 34.79], [-4.07, 11.24, 34.8], [3.48, 5.9, 32.83], [-5.11, 9.69, 32.82], [1.31, 5.16, 32.83], [0.28, 5.91, 30.91], [2.44, 6.65, 30.84], [-4.07, 11.24, 30.85], [3.44, 5.94, 28.77], [-5.09, 9.75, 28.84], [1.29, 5.17, 28.9], [0.2, 5.95, 27.08], [2.31, 6.74, 26.89], [-4.11, 11.3, 26.78], [-2.97, 5.9, 44.49], [-2.99, 3.64, 44.67], [-5.09, 5.13, 44.67], [-6.2, 5.9, 42.75], [-4.03, 6.65, 42.65], [-1.91, 5.15, 42.65], [-2.97, 5.9, 40.69], [-2.95, 3.61, 40.71], [-5.14, 5.16, 40.71], [-6.2, 5.9, 38.74], [-4.03, 6.65, 38.73], [-1.92, 5.16, 38.74], [-2.97, 5.9, 36.77], [-2.95, 3.61, 36.76], [-5.14, 5.16, 36.76], [-6.2, 5.9, 34.8], [-4.03, 6.65, 34.79], [-1.92, 5.16, 34.8], [-2.97, 5.9, 32.83], [-2.95, 3.61, 32.82], [-5.14, 5.16, 32.83], [-6.22, 5.92, 30.86], [-4.02, 6.65, 30.88], [-1.88, 5.13, 30.89], [-2.9, 5.86, 29.02], [-3.01, 3.59, 28.94], [-5.06, 5.32, 28.76], [-6.29, 5.94, 26.97], [-4.39, 6.87, 25.66], [-2.02, 5.28, 27.03], [1.34, 2.86, 44.49], [-7.29, 6.68, 44.67], [-0.79, 2.08, 44.67], [-1.89, 2.86, 42.75], [0.27, 3.61, 42.65], [-6.21, 8.2, 42.65], [1.33, 2.86, 40.69], [-7.25, 6.65, 40.71], [-0.84, 2.12, 40.71], [-1.9, 2.86, 38.74], [0.27, 3.61, 38.73], [-6.22, 8.2, 38.74], [1.33, 2.86, 36.77], [-7.26, 6.65, 36.76], [-0.84, 2.11, 36.76], [-1.9, 2.86, 34.8], [0.27, 3.61, 34.79], [-6.22, 8.2, 34.8], [1.33, 2.86, 32.83], [-7.26, 6.65, 32.82], [-0.84, 2.11, 32.83], [-1.89, 2.83, 30.89], [0.28, 3.6, 30.85], [-6.22, 8.21, 30.81], [1.3, 2.88, 28.83], [-7.31, 6.63, 28.89], [-0.87, 2.14, 28.88], [-1.98, 2.92, 27.02], [0.15, 3.69, 26.92], [-6.17, 8.16, 27.01]], "relaxed_positions_A": [[-4.31, 5.62, 7.26], [-2.15, 10.49, 6.53], [-2.15, 9.14, 8.79], [-4.31, 7.61, 8.9], [-4.3, 12.16, 11.04], [-2.15, 10.63, 11.0], [-2.15, 9.13, 13.17], [-4.3, 7.61, 13.17], [-4.3, 6.09, 15.32], [-2.15, 10.65, 15.32], [-2.15, 9.13, 17.47], [-4.3, 7.61, 17.47], [-4.31, 6.11, 19.64], [-6.46, 4.56, 19.61], [-2.18, 9.13, 21.75], [-4.31, 7.58, 21.84], [-4.28, 5.96, 23.92], [-2.17, 10.51, 23.96], [-4.31, 11.7, 7.26], [2.15, 4.4, 6.53], [2.15, 3.06, 8.79], [-0.0, 1.53, 8.9], [0.0, 6.07, 11.04], [2.15, 4.55, 11.0], [-6.45, 9.13, 13.17], [0.0, 1.52, 13.17], [0.0, 0.0, 15.32], [2.15, 4.56, 15.32], [2.15, 3.04, 17.47], [0.0, 1.52, 17.47], [-4.31, 12.17, 19.6], [2.16, 4.54, 19.65], [-6.43, 9.15, 21.87], [-0.0, 1.56, 21.73], [-4.33, 11.77, 23.39], [2.15, 4.44, 24.13], [-0.01, 5.62, 7.26], [-2.15, 4.4, 6.53], [-2.15, 3.06, 8.79], [-0.0, 7.61, 8.9], [-4.3, 6.07, 11.04], [-2.15, 4.55, 11.0], [-2.15, 3.04, 13.17], [0.0, 7.61, 13.17], [0.0, 6.09, 15.32], [-2.15, 4.56, 15.32], [-2.15, 3.04, 17.47], [0.0, 7.61, 17.47], [0.01, 6.06, 19.58], [-2.17, 4.57, 19.61], [-2.17, 3.07, 21.78], [-0.01, 7.61, 21.71], [0.01, 5.61, 23.32], [-2.16, 4.41, 24.01], [-0.81, 8.95, 44.48], [-0.83, 6.68, 44.66], [-2.93, 8.17, 44.66], [-4.04, 8.95, 42.74], [-1.87, 9.7, 42.65], [0.25, 8.2, 42.64], [-0.81, 8.95, 40.68], [-0.79, 6.65, 40.71], [-2.98, 8.21, 40.71], [-4.04, 8.95, 38.73], [-1.87, 9.7, 38.73], [0.24, 8.2, 38.73], [-0.82, 8.95, 36.76], [-0.8, 6.66, 36.76], [-2.99, 8.2, 36.76], [-4.04, 8.95, 34.79], [-1.87, 9.7, 34.79], [0.24, 8.2, 34.79], [-0.82, 8.95, 32.82], [-0.8, 6.66, 32.82], [-2.99, 8.2, 32.82], [-4.07, 8.97, 30.82], [-1.89, 9.71, 30.76], [0.23, 8.22, 30.89], [-0.86, 8.97, 28.82], [-0.79, 6.71, 28.99], [-3.13, 8.06, 28.73], [-4.11, 9.04, 26.87], [-2.02, 9.79, 27.12], [0.18, 8.22, 26.91], [3.49, 5.91, 44.48], [-5.13, 9.73, 44.66], [1.37, 5.13, 44.66], [0.26, 5.91, 42.74], [2.43, 6.66, 42.65], [-4.05, 11.24, 42.64], [3.49, 5.91, 40.68], [-5.09, 9.7, 40.71], [1.32, 5.16, 40.71], [0.26, 5.91, 38.73], [2.43, 6.66, 38.73], [-4.06, 11.25, 38.73], [3.49, 5.91, 36.76], [-5.1, 9.7, 36.76], [1.32, 5.16, 36.76], [0.26, 5.91, 34.79], [2.43, 6.66, 34.79], [-4.06, 11.25, 34.79], [3.49, 5.91, 32.82], [-5.1, 9.7, 32.82], [1.32, 5.16, 32.82], [0.29, 5.92, 30.89], [2.44, 6.65, 30.85], [-4.07, 11.25, 30.86], [3.45, 5.94, 28.79], [-5.09, 9.76, 28.86], [1.29, 5.18, 28.92], [0.2, 5.95, 27.08], [2.31, 6.75, 26.94], [-4.11, 11.3, 26.82], [-2.96, 5.91, 44.48], [-2.98, 3.64, 44.66], [-5.09, 5.13, 44.66], [-6.19, 5.91, 42.74], [-4.02, 6.66, 42.65], [-1.9, 5.16, 42.64], [-2.96, 5.91, 40.68], [-2.94, 3.61, 40.71], [-5.14, 5.16, 40.71], [-6.19, 5.91, 38.73], [-4.02, 6.66, 38.73], [-1.91, 5.16, 38.73], [-2.97, 5.91, 36.76], [-2.95, 3.61, 36.76], [-5.14, 5.16, 36.76], [-6.19, 5.91, 34.79], [-4.02, 6.66, 34.79], [-1.91, 5.16, 34.79], [-2.97, 5.91, 32.82], [-2.95, 3.61, 32.82], [-5.14, 5.16, 32.82], [-6.21, 5.92, 30.84], [-4.02, 6.66, 30.89], [-1.88, 5.14, 30.9], [-2.9, 5.87, 29.03], [-3.0, 3.6, 28.96], [-5.06, 5.32, 28.78], [-6.28, 5.94, 26.96], [-4.38, 6.84, 25.69], [-2.01, 5.28, 27.07], [1.34, 2.87, 44.48], [-7.28, 6.68, 44.66], [-0.78, 2.09, 44.66], [-1.89, 2.87, 42.74], [0.28, 3.62, 42.65], [-6.21, 8.2, 42.64], [1.34, 2.87, 40.68], [-7.24, 6.65, 40.71], [-0.83, 2.12, 40.71], [-1.89, 2.87, 38.73], [0.28, 3.61, 38.73], [-6.21, 8.2, 38.73], [1.34, 2.87, 36.76], [-7.25, 6.66, 36.76], [-0.83, 2.12, 36.76], [-1.89, 2.87, 34.79], [0.28, 3.61, 34.79], [-6.21, 8.2, 34.79], [1.34, 2.87, 32.82], [-7.25, 6.66, 32.82], [-0.83, 2.12, 32.82], [-1.89, 2.84, 30.88], [0.28, 3.61, 30.86], [-6.22, 8.21, 30.83], [1.31, 2.88, 28.83], [-7.3, 6.64, 28.9], [-0.86, 2.14, 28.91], [-1.97, 2.93, 27.03], [0.15, 3.69, 26.97], [-6.15, 8.15, 27.06]], "largest_force_eV_per_A": 0.056}, "notes_on_the_results": {"warnings": ["In the slab of CaF₂, the elements' potentials have shifted from the bulk's by amounts that differ by 0.29 eV, and their mean places its edges.", "The joined cell has rearranged, moving an atom of F in CaF₂ by 1.3 Å, and another search could end elsewhere."]}, "run_times": ["structure search with the learned potential PET-MAD and D3 (174 atoms): 244 s on 16 vCPUs (AMD EPYC).", "r²SCAN+rVV10 potentials and edges of a bulk crystal in our DFT code, 2 runs (2 to 3 atoms): 4 to 9 s each on 16 vCPUs (AMD EPYC, Intel Xeon).", "HSE06 band edges of a bulk crystal in our DFT code, 2 runs (2 to 3 atoms): 5 to 26 s each on 16 vCPUs (Intel Xeon).", "r²SCAN+rVV10 relaxation of a slab in our DFT code, 3 runs (54 to 174 atoms): 50 to 376 s each on 16 vCPUs (AMD EPYC, Intel Xeon).", "r²SCAN+rVV10 single point of a slab in our DFT code, 3 runs (54 to 174 atoms): 39 to 283 s each on 16 vCPUs (AMD EPYC, Intel Xeon)."]}